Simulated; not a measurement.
{"material": "I-42d CdGeAs₂(100) on P6₃22 SrTa₄O₁₁(11-20)", "family": "junctions of semiconductors and insulators", "design": {"substrate": "SrTa4O11", "film": "CdGeAs2", "fit": 1}, "method": "One abrupt interface between two stoichiometric slabs in vacuum, at 0 K, with the film strained to the substrate. Indices are on the axes of each space group's standard setting. Each crystal was relaxed beforehand in r²SCAN+rVV10 in VASP. The learned potential PET-MAD ranked its faces and endings, and with D3 chose the arrangement, and but for magnetic metals and some other magnets set the film's thinning and inner displacements and each slab's far face, which DFT holds as they are. r²SCAN+rVV10 in our DFT code (PAW, 480 eV, dipole correction) relaxed up to 6 Å on each side of the interface, and the same atoms of each slab alone, for up to three pairs of endings. The values are those of the pair with the highest work of separation less the cost of its two cuts, which is the potential's less what the bare slabs gain in DFT. That pair's bare substrate is then looked up in a table, made once beforehand, of the slabs that this library's calculations relaxed for the same cut of that face. The lowest in the same cell and on the same k-mesh is taken, unless one on another mesh, or in a smaller cell that tiles this one, is clearly lower. Any with more paired anions is passed over. The table's slab is run as it stands, in this cell and on this k-mesh, and here it's 0.21 J/m² lower than the search's own. So the work of separation, the substrate's bare levels and the dipole are that slab's. The bare film is the search's own, and may not be its lowest. The field that carries the joined cell's band edges to the interface is still fitted with the search's own slab. Band edges are those of the unstrained bulk crystals in HSE06, plus any spin–orbit shift, lined up by the atoms' potentials in each slab's middle, and followed to the interface along any field there. The spin–orbit shifts of CdGeAs₂ are HSE06's own, on that build. They're how far the whole zone's edges move, against the mean potential, when the coupling is turned on. The spin–orbit shifts of SrTa₄O₁₁ are from r²SCAN in VASP.", "check_against_measurements": {"summary": "The valence offsets were compared with published measurements on 103 pairs, whatever face was measured, and the conduction offsets on 40, many of them derived from measured gaps. They were 0.91 and 0.93 eV off (root mean square). Half of the valence offsets were within 0.38 eV, but 19 missed by over 1 eV, and the worst by 3.9 eV. Sorted afterwards, those with a face that is said to be made neutral by a partly filled plane, or with a warning of a field, did no better than predicting no change, and those with a gap of over 6 eV were about 1.2 eV off. The work and the dipole are unchecked. About a fifth of the library was added after this comparison: most of its magnets, ordered alloys and semimetals, every crystal of over 24 atoms, and those with Pr, Nd or a noble gas.", "properties": {"valence offset": {"bar": "missed, with a mean error in a change of 0.92 eV, against a bar of 0.35 and 1.76 for predicting no change", "least_change_taken_as_resolved": "0.95 eV"}, "conduction offset": {"bar": "missed, with a mean error in a change of 0.70 eV, against a bar of 0.35 and 1.42 for predicting no change", "least_change_taken_as_resolved": "0.95 eV"}}}, "known_limit": "Our DFT code often warns that a k-mesh, which is shifted off Γ, lacks the crystal's symmetry. For 107 bulk crystals with that warning, the HSE06 gaps were within 0.1 eV of VASP's. Its effect on the slabs is untested.", "warnings": ["Only those faces of SrTa₄O₁₁ that have small cells were tried, so it may have one of lower energy.", "Nothing tests how far the two crystals would react in time, or whether this interface could be grown. Other faces, endings or oxygen contents can give very different values."], "caution": "Some of these results are doubtful; see the notes after them.", "substrate": {"formula": "SrTa4O11", "space_group": "P6_322", "lattice_lengths_A": [6.243, 6.243, 12.349], "face": "(11-20)", "cells_in_the_ending": 1, "outer_planes_before_relaxing": "TaO₄, Sr₂Ta₂O₄ at 0.9 Å, TaO₄ at 1.6 Å, Ta₂O₂ at 1.9 Å (the cut goes through a plane of Ta₃O₆, and leaves it partly filled, with TaO₄)", "on_the_relaxed_bare_face": "each element's outermost atom lies at a depth of 0.0 Å for O, 1.2 Å for Ta and 1.5 Å for Sr", "hse06_gap_eV": 4.9, "r2scan_rvv10_gap_without_spin_orbit_coupling_eV": 4.09, "spin_orbit_coupling_included": true, "bare_ionisation_energy_eV": 7.58, "bare_electron_affinity_eV": 2.68}, "film": {"formula": "CdGeAs2", "space_group": "I-42d", "lattice_lengths_A": [5.96, 5.96, 11.266], "face": "(100)", "cells_in_the_ending": 1, "outer_planes_before_relaxing": "CdGe, As₃ at 1.4 Å, As at 1.7 Å, Cd₂Ge₂ at 3.0 Å (the cut goes through a plane of Cd₂Ge₂, and leaves it partly filled, with CdGe)", "on_the_relaxed_bare_face": "each element's outermost atom lies at a depth of 0.0 Å for Ge, 1.2 Å for Cd and 1.4 Å for As", "note": "The lattice lengths are the unstrained crystal's, and the bare levels the strained film's.", "hse06_gap_eV": 0.44, "r2scan_rvv10_gap_without_spin_orbit_coupling_eV": 0.15, "spin_orbit_coupling_included": true, "bare_ionisation_energy_eV": 4.62, "bare_electron_affinity_eV": 4.18}, "fit": "2 cells of CdGeAs₂(100) on 1 of SrTa₄O₁₁(11-20), with [001] along [1-100], in 133.5 Å² and 320 atoms; the film is strained by +3.6% and −4.0% in the plane and +0.5% along its normal", "values": {"valence_offset_eV": 3.39, "conduction_offset_eV": -1.07, "work_of_separation_J_per_m2": 0.75, "shortest_distance_across_A": 1.79, "interface_dipole_eV": 0.43, "alignment": "straddling (type I), with the lower conduction edge in CdGeAs₂ and the higher valence edge in CdGeAs₂"}, "standard_errors": {}, "definitions": {"valence_offset_eV": "The film's valence edge less the substrate's.", "conduction_offset_eV": "The film's conduction edge less the substrate's.", "work_of_separation_J_per_m2": "The energy to part the interface into two relaxed slabs, with the film still strained.", "shortest_distance_across_A": "The shortest distance between an atom of the substrate and one of the film.", "interface_dipole_eV": "How far joining raises the film's levels against the substrate's, from where a common vacuum level puts them."}, "search": ["the learned potential PET-MAD, with D3's dispersion, relaxed 96 placings of 6 pairs of endings, and has a work of separation of 1.03 J/m² for this one, against its own bare slabs", "SrTa₄O₁₁ ends, before relaxing and in one cell of its face, in TaO₄, Sr₂Ta₂O₄ at 0.9 Å, TaO₄ at 1.6 Å, Ta₂O₂ at 1.9 Å (the cut goes through a plane of Ta₃O₆, and leaves it partly filled, with TaO₄)", "CdGeAs₂ ends, before relaxing and in one cell of its face, in CdGe, As₃ at 1.4 Å, As at 1.7 Å, Cd₂Ge₂ at 3.0 Å (the cut goes through a plane of Cd₂Ge₂, and leaves it partly filled, with CdGe)"], "other_endings": null, "bonding": "shortest distance across 1.79 Å (Ge–O, the film's atom first); contacts within 1.17 times their covalent radii and 0.7 Å of both atoms' shortest: Ge–O 3.0 per nm² at 1.79–2.00 Å, Cd–O 2.2 per nm² at 2.25–2.40 Å, As–Ta 2.2 per nm² at 2.56–2.76 Å, As–Sr 2.2 per nm² at 3.06–3.45 Å", "structure": {"cell_A": [[10.814, 0.0, 0.0], [0.0, 12.349, 0.0], [0.0, 0.0, 57.6]], "symbols": "O O Ta Ta O O O O O O Ta Ta O O Ta O O O O Sr Sr Ta Ta O O O O O O O O Ta O O Ta Ta O O O O O O Ta Ta O O Ta O O O O Sr Sr Ta Ta O O O O O O O O Ta O O Ta Ta O O O O O O Ta Ta O O Ta O O O O Sr Sr Ta Ta O O O O O O O O Ta O O Ta Ta O O O O O O Ta Ta O O Ta O O O O Sr Sr Ta Ta O O O O O O O O Ta O O Ta Ta O O O O O O Ta Ta O O Ta O O O O Sr Sr Ta Ta O O O O O O O O Ta O O Ta Ta O O O O O O Ta Ta O O Ta O O O O Sr Sr Ta Ta O O O O O O O O Ta Cd Ge As As As As Cd Cd Ge Ge As As As As Cd Cd Ge Ge As As As As Cd Cd Ge Ge As As As As Cd Cd Ge Ge As As As As Cd Cd Ge Ge As As As As Cd Cd Ge Ge As As As As Cd Cd Ge Ge As As As As Cd Ge Cd Ge As As As As Cd Cd Ge Ge As As As As Cd Cd Ge Ge As As As As Cd Cd Ge Ge As As As As Cd Cd Ge Ge As As As As Cd Cd Ge Ge As As As As Cd Cd Ge Ge As As As As Cd Cd Ge Ge As As As As Cd Ge", "substrate_atoms": 192, "positions_from_the_learned_potential_A": [[8.73, 7.57, 7.07], [2.03, 4.92, 6.93], [8.78, 6.13, 8.09], [1.93, 6.27, 8.08], [10.76, 6.16, 8.41], [1.9, 8.2, 7.94], [8.76, 4.19, 7.91], [2.82, 1.15, 7.6], [7.8, 11.05, 7.76], [5.34, 0.02, 8.16], [7.13, 0.04, 8.74], [3.54, 12.29, 8.73], [7.7, 1.8, 8.55], [2.98, 10.53, 8.58], [10.78, 0.02, 9.42], [6.93, 6.25, 8.83], [3.68, 6.19, 8.95], [10.37, 1.72, 8.73], [0.31, 10.62, 8.82], [1.66, 3.03, 8.56], [8.95, 9.31, 9.04], [1.79, 9.23, 9.58], [8.83, 3.13, 9.53], [1.79, 0.53, 9.81], [8.98, 6.78, 9.94], [1.67, 5.4, 9.85], [8.95, 11.9, 9.82], [0.35, 8.09, 10.23], [10.28, 4.21, 10.22], [4.03, 0.09, 10.65], [6.68, 12.23, 10.63], [10.75, 6.11, 10.66], [2.99, 8.12, 10.6], [7.61, 4.27, 10.52], [3.31, 6.11, 10.84], [7.1, 6.24, 10.71], [5.27, 6.2, 11.09], [7.27, 8.12, 11.23], [3.47, 4.24, 11.29], [8.72, 1.86, 11.15], [1.96, 10.52, 11.17], [10.79, 0.05, 11.39], [2.02, 0.03, 11.8], [8.76, 12.35, 11.81], [2.34, 1.9, 11.95], [8.45, 10.45, 11.9], [5.38, 12.35, 12.11], [1.4, 6.25, 12.05], [9.63, 6.03, 12.21], [5.09, 1.91, 12.32], [5.72, 10.44, 12.35], [7.24, 3.15, 12.82], [3.55, 9.22, 12.81], [7.21, 9.23, 12.84], [3.59, 3.1, 12.85], [7.2, 0.49, 12.91], [3.62, 6.61, 12.86], [7.19, 5.78, 12.8], [3.59, 11.85, 12.92], [5.74, 8.08, 13.5], [5.07, 4.27, 13.5], [9.48, 0.0, 13.65], [1.33, 0.0, 13.65], [5.41, 6.17, 13.77], [8.48, 8.08, 13.84], [2.34, 4.27, 13.84], [8.88, 6.17, 14.0], [1.94, 6.17, 14.0], [10.81, 6.17, 14.42], [2.0, 8.08, 14.43], [8.81, 4.27, 14.43], [3.41, 1.91, 14.46], [7.41, 10.44, 14.46], [5.41, 0.0, 14.46], [7.34, 0.0, 14.89], [3.47, 0.0, 14.89], [7.74, 1.91, 15.04], [3.07, 10.44, 15.04], [10.81, 0.0, 15.12], [6.74, 6.17, 15.23], [4.07, 6.17, 15.23], [10.48, 1.91, 15.39], [0.34, 10.44, 15.39], [1.8, 3.09, 16.0], [9.01, 9.26, 16.0], [1.8, 9.26, 16.0], [9.01, 3.09, 16.0], [1.8, 0.43, 16.0], [9.01, 6.6, 16.0], [1.8, 5.75, 16.0], [9.01, 11.92, 16.0], [0.34, 8.08, 16.62], [10.48, 4.27, 16.62], [4.07, 0.0, 16.77], [6.74, 0.0, 16.77], [10.81, 6.17, 16.89], [3.07, 8.08, 16.96], [7.74, 4.27, 16.96], [3.47, 6.17, 17.12], [7.34, 6.17, 17.12], [5.41, 6.17, 17.54], [7.41, 8.08, 17.55], [3.41, 4.27, 17.55], [8.81, 1.91, 17.58], [2.0, 10.44, 17.58], [10.81, 0.0, 17.59], [1.94, 0.0, 18.01], [8.88, 0.0, 18.01], [2.34, 1.91, 18.17], [8.48, 10.44, 18.17], [5.41, 0.0, 18.24], [1.33, 6.17, 18.36], [9.48, 6.17, 18.36], [5.07, 1.91, 18.51], [5.74, 10.44, 18.51], [7.21, 3.09, 19.13], [3.6, 9.26, 19.13], [7.21, 9.26, 19.13], [3.6, 3.09, 19.13], [7.21, 0.43, 19.13], [3.6, 6.6, 19.13], [7.21, 5.75, 19.13], [3.6, 11.92, 19.13], [5.74, 8.08, 19.74], [5.07, 4.27, 19.74], [9.48, 0.0, 19.9], [1.33, 0.0, 19.9], [5.41, 6.17, 20.01], [8.48, 8.08, 20.09], [2.34, 4.27, 20.09], [8.88, 6.17, 20.24], [1.94, 6.17, 20.24], [0.01, 6.18, 20.67], [2.09, 8.06, 20.71], [8.79, 4.27, 20.7], [3.4, 1.95, 20.73], [7.42, 10.42, 20.72], [5.4, 0.01, 20.65], [7.36, 12.33, 21.08], [3.45, 0.02, 21.05], [7.74, 1.91, 21.3], [3.06, 10.44, 21.26], [10.81, 12.33, 21.39], [6.71, 6.19, 21.55], [4.07, 6.14, 21.54], [10.48, 1.94, 21.61], [0.35, 10.42, 21.6], [1.76, 3.1, 22.24], [9.02, 9.3, 22.23], [1.8, 9.26, 22.21], [9.04, 3.07, 22.2], [1.81, 0.45, 22.22], [8.98, 6.64, 22.22], [1.8, 5.74, 22.33], [8.98, 11.94, 22.29], [0.33, 8.11, 22.83], [10.44, 4.3, 22.91], [4.02, 0.06, 22.97], [6.61, 12.27, 22.87], [10.74, 6.22, 23.2], [3.11, 8.07, 23.34], [7.7, 4.26, 23.24], [3.43, 6.24, 23.38], [7.41, 6.1, 23.41], [5.37, 6.13, 23.89], [7.43, 8.13, 23.89], [3.2, 4.25, 24.02], [8.78, 1.94, 23.82], [2.16, 10.39, 23.74], [0.07, 12.3, 23.69], [2.16, 12.27, 24.18], [9.06, 0.12, 24.36], [2.2, 1.87, 24.55], [8.51, 10.54, 24.65], [5.48, 0.04, 24.36], [1.18, 6.38, 24.72], [9.31, 6.31, 24.5], [5.07, 2.01, 24.65], [5.73, 10.44, 24.76], [7.24, 3.12, 25.36], [3.57, 9.49, 25.54], [7.14, 9.33, 25.26], [3.62, 2.96, 25.3], [7.12, 0.46, 25.35], [3.49, 6.44, 25.58], [7.14, 5.67, 25.51], [3.81, 12.06, 25.34], [5.78, 8.06, 26.07], [4.84, 4.18, 26.12], [9.84, 0.6, 26.0], [1.41, 11.63, 25.84], [5.38, 6.14, 26.09], [3.84, 9.86, 49.4], [8.11, 9.04, 50.67], [9.92, 8.93, 49.11], [8.21, 10.74, 48.89], [2.28, 11.82, 49.19], [5.5, 8.01, 48.88], [9.29, 0.66, 47.56], [1.25, 9.97, 47.54], [3.82, 0.45, 47.58], [6.53, 9.72, 47.4], [5.17, 11.32, 46.16], [2.45, 8.05, 46.07], [7.87, 8.38, 45.92], [10.55, 11.35, 45.86], [3.79, 9.78, 44.52], [6.5, 0.54, 44.52], [9.2, 9.79, 44.51], [1.09, 0.52, 44.51], [10.55, 8.24, 43.19], [7.83, 11.15, 43.02], [2.46, 11.51, 43.02], [5.15, 8.24, 42.84], [9.2, 0.51, 41.53], [1.1, 9.8, 41.53], [3.79, 0.53, 41.51], [6.5, 9.78, 41.51], [5.15, 11.33, 40.19], [2.42, 8.06, 40.03], [7.87, 8.43, 40.03], [10.55, 11.33, 39.84], [3.79, 9.78, 38.53], [6.5, 0.54, 38.53], [9.2, 9.79, 38.52], [1.09, 0.52, 38.52], [10.55, 8.24, 37.2], [7.83, 11.15, 37.03], [2.46, 11.51, 37.03], [5.15, 8.24, 36.85], [9.2, 0.51, 35.54], [1.1, 9.8, 35.54], [3.79, 0.53, 35.53], [6.5, 9.78, 35.53], [5.15, 11.33, 34.2], [2.42, 8.06, 34.04], [7.87, 8.43, 34.04], [10.55, 11.33, 33.86], [3.79, 9.78, 32.54], [6.5, 0.54, 32.55], [9.2, 9.79, 32.53], [1.09, 0.52, 32.53], [10.5, 8.14, 31.17], [7.7, 11.05, 31.13], [2.46, 11.56, 30.98], [5.13, 8.28, 30.93], [9.0, 0.59, 29.82], [1.17, 9.65, 29.67], [3.77, 0.56, 29.4], [6.46, 9.73, 29.51], [5.03, 11.16, 28.15], [2.5, 8.1, 28.0], [8.27, 9.18, 27.68], [10.06, 10.91, 28.44], [9.02, 6.67, 26.69], [1.69, 6.33, 26.46], [3.84, 3.69, 49.4], [8.11, 2.86, 50.67], [9.92, 2.75, 49.11], [8.21, 4.57, 48.89], [2.28, 5.64, 49.19], [5.5, 1.84, 48.88], [9.29, 6.83, 47.56], [1.25, 3.8, 47.54], [3.82, 6.63, 47.58], [6.53, 3.55, 47.4], [5.17, 5.14, 46.16], [2.45, 1.88, 46.07], [7.87, 2.21, 45.92], [10.55, 5.18, 45.86], [3.79, 3.6, 44.52], [6.5, 6.71, 44.52], [9.2, 3.62, 44.51], [1.09, 6.7, 44.51], [10.55, 2.07, 43.19], [7.83, 4.97, 43.02], [2.46, 5.34, 43.02], [5.15, 2.07, 42.84], [9.2, 6.69, 41.53], [1.1, 3.63, 41.53], [3.79, 6.7, 41.51], [6.5, 3.61, 41.51], [5.15, 5.16, 40.19], [2.42, 1.89, 40.03], [7.87, 2.25, 40.03], [10.55, 5.16, 39.84], [3.79, 3.6, 38.53], [6.5, 6.71, 38.53], [9.2, 3.62, 38.52], [1.09, 6.7, 38.52], [10.55, 2.07, 37.2], [7.83, 4.97, 37.03], [2.46, 5.34, 37.03], [5.15, 2.07, 36.85], [9.2, 6.69, 35.54], [1.1, 3.63, 35.54], [3.79, 6.7, 35.53], [6.5, 3.61, 35.53], [5.15, 5.16, 34.2], [2.42, 1.89, 34.04], [7.87, 2.25, 34.04], [10.55, 5.16, 33.86], [3.79, 3.6, 32.54], [6.5, 6.71, 32.55], [9.2, 3.62, 32.53], [1.09, 6.7, 32.53], [10.61, 2.1, 31.2], [7.89, 4.99, 31.08], [2.47, 5.34, 31.01], [5.1, 2.09, 30.82], [9.76, 6.07, 29.56], [1.2, 3.59, 29.46], [3.82, 6.77, 29.56], [6.54, 3.62, 29.56], [5.86, 5.82, 28.61], [2.39, 1.92, 27.75], [8.22, 2.6, 28.2], [10.74, 4.76, 27.34], [6.9, 0.47, 27.64], [0.46, 0.13, 27.05]], "relaxed_positions_A": [[8.73, 7.57, 7.07], [2.03, 4.92, 6.93], [8.78, 6.13, 8.09], [1.93, 6.27, 8.08], [10.76, 6.16, 8.41], [1.9, 8.2, 7.94], [8.76, 4.19, 7.91], [2.82, 1.15, 7.6], [7.8, 11.05, 7.76], [5.34, 0.02, 8.16], [7.13, 0.04, 8.74], [3.54, 12.29, 8.73], [7.7, 1.8, 8.55], [2.98, 10.53, 8.58], [10.78, 0.02, 9.42], [6.93, 6.25, 8.83], [3.68, 6.19, 8.95], [10.37, 1.72, 8.73], [0.31, 10.62, 8.82], [1.66, 3.03, 8.56], [8.95, 9.31, 9.04], [1.79, 9.23, 9.58], [8.83, 3.13, 9.53], [1.79, 0.53, 9.81], [8.98, 6.78, 9.94], [1.67, 5.4, 9.85], [8.95, 11.9, 9.82], [0.35, 8.09, 10.23], [10.28, 4.21, 10.22], [4.03, 0.09, 10.65], [6.68, 12.23, 10.63], [10.75, 6.11, 10.66], [2.99, 8.12, 10.6], [7.61, 4.27, 10.52], [3.31, 6.11, 10.84], [7.1, 6.24, 10.71], [5.27, 6.2, 11.09], [7.27, 8.12, 11.23], [3.47, 4.24, 11.29], [8.72, 1.86, 11.15], [1.96, 10.52, 11.17], [10.79, 0.05, 11.39], [2.02, 0.03, 11.8], [8.76, 12.35, 11.81], [2.34, 1.9, 11.95], [8.45, 10.45, 11.9], [5.38, 12.35, 12.11], [1.4, 6.25, 12.05], [9.63, 6.03, 12.21], [5.09, 1.91, 12.32], [5.72, 10.44, 12.35], [7.24, 3.15, 12.82], [3.55, 9.22, 12.81], [7.21, 9.23, 12.84], [3.59, 3.1, 12.85], [7.2, 0.49, 12.91], [3.62, 6.61, 12.86], [7.19, 5.78, 12.8], [3.59, 11.85, 12.92], [5.74, 8.08, 13.5], [5.07, 4.27, 13.5], [9.48, 0.0, 13.65], [1.33, 0.0, 13.65], [5.41, 6.17, 13.77], [8.48, 8.08, 13.84], [2.34, 4.27, 13.84], [8.88, 6.17, 14.0], [1.94, 6.17, 14.0], [10.81, 6.17, 14.42], [2.0, 8.08, 14.43], [8.81, 4.27, 14.43], [3.41, 1.91, 14.46], [7.41, 10.44, 14.46], [5.41, 0.0, 14.46], [7.34, 0.0, 14.89], [3.47, 0.0, 14.89], [7.74, 1.91, 15.04], [3.07, 10.44, 15.04], [10.81, 0.0, 15.12], [6.74, 6.17, 15.23], [4.07, 6.17, 15.23], [10.48, 1.91, 15.39], [0.34, 10.44, 15.39], [1.8, 3.09, 16.0], [9.01, 9.26, 16.0], [1.8, 9.26, 16.0], [9.01, 3.09, 16.0], [1.8, 0.43, 16.0], [9.01, 6.6, 16.0], [1.8, 5.75, 16.0], [9.01, 11.92, 16.0], [0.34, 8.08, 16.62], [10.48, 4.27, 16.62], [4.07, 0.0, 16.77], [6.74, 0.0, 16.77], [10.81, 6.17, 16.89], [3.07, 8.08, 16.96], [7.74, 4.27, 16.96], [3.47, 6.17, 17.12], [7.34, 6.17, 17.12], [5.41, 6.17, 17.54], [7.41, 8.08, 17.55], [3.41, 4.27, 17.55], [8.81, 1.91, 17.58], [2.0, 10.44, 17.58], [10.81, 0.0, 17.59], [1.94, 0.0, 18.01], [8.88, 0.0, 18.01], [2.34, 1.91, 18.17], [8.48, 10.44, 18.17], [5.41, 0.0, 18.24], [1.33, 6.17, 18.36], [9.48, 6.17, 18.36], [5.07, 1.91, 18.51], [5.74, 10.44, 18.51], [7.21, 3.09, 19.13], [3.6, 9.26, 19.13], [7.21, 9.26, 19.13], [3.6, 3.09, 19.13], [7.21, 0.43, 19.13], [3.6, 6.6, 19.13], [7.21, 5.75, 19.13], [3.6, 11.92, 19.13], [5.74, 8.08, 19.74], [5.07, 4.27, 19.74], [9.48, 0.0, 19.9], [1.33, 0.0, 19.9], [5.41, 6.17, 20.01], [8.48, 8.08, 20.09], [2.34, 4.27, 20.09], [8.88, 6.17, 20.24], [1.94, 6.17, 20.24], [0.0, 6.18, 20.65], [2.08, 8.06, 20.7], [8.79, 4.27, 20.66], [3.41, 1.94, 20.71], [7.42, 10.42, 20.7], [5.4, 0.02, 20.6], [7.36, 12.34, 21.08], [3.45, 0.02, 21.07], [7.73, 1.92, 21.27], [3.07, 10.44, 21.27], [10.81, 12.33, 21.42], [6.72, 6.19, 21.52], [4.05, 6.14, 21.51], [10.48, 1.94, 21.59], [0.36, 10.41, 21.59], [1.78, 3.09, 22.26], [9.02, 9.31, 22.25], [1.8, 9.26, 22.23], [9.04, 3.07, 22.19], [1.81, 0.46, 22.21], [8.98, 6.64, 22.22], [1.8, 5.74, 22.31], [8.98, 11.94, 22.28], [0.32, 8.1, 22.82], [10.44, 4.3, 22.87], [4.03, 0.07, 22.95], [6.59, 12.21, 22.84], [10.74, 6.22, 23.19], [3.09, 8.06, 23.32], [7.71, 4.26, 23.21], [3.44, 6.21, 23.38], [7.41, 6.1, 23.41], [5.37, 6.14, 23.82], [7.46, 8.11, 23.89], [3.19, 4.29, 24.04], [8.76, 1.93, 23.74], [2.11, 10.38, 23.78], [0.07, 12.29, 23.64], [2.14, 12.28, 24.21], [9.07, 0.13, 24.39], [2.28, 1.88, 24.46], [8.54, 10.53, 24.68], [5.48, 0.0, 24.36], [1.17, 6.38, 24.7], [9.3, 6.26, 24.48], [5.11, 1.96, 24.66], [5.77, 10.43, 24.77], [7.26, 3.09, 25.35], [3.61, 9.45, 25.53], [7.17, 9.3, 25.28], [3.67, 2.96, 25.31], [7.16, 0.44, 25.31], [3.49, 6.46, 25.57], [7.13, 5.67, 25.47], [3.82, 11.98, 25.31], [5.74, 8.05, 26.01], [4.94, 4.19, 26.03], [9.86, 0.82, 25.9], [1.4, 11.91, 25.89], [5.38, 6.14, 26.08], [3.89, 9.89, 49.35], [8.16, 9.06, 50.62], [9.97, 8.95, 49.05], [8.25, 10.77, 48.84], [2.33, 11.84, 49.13], [5.55, 8.04, 48.82], [9.33, 0.68, 47.5], [1.29, 10.0, 47.48], [3.87, 0.48, 47.53], [6.58, 9.75, 47.35], [5.21, 11.34, 46.1], [2.5, 8.08, 46.02], [7.91, 8.41, 45.87], [10.6, 11.38, 45.81], [3.84, 9.8, 44.46], [6.55, 0.57, 44.47], [9.25, 9.82, 44.45], [1.14, 0.55, 44.45], [10.6, 8.27, 43.13], [7.88, 11.17, 42.97], [2.51, 11.54, 42.97], [5.19, 8.27, 42.78], [9.24, 0.54, 41.47], [1.14, 9.83, 41.47], [3.84, 0.55, 41.46], [6.54, 9.81, 41.46], [5.19, 11.36, 40.14], [2.47, 8.09, 39.97], [7.92, 8.45, 39.97], [10.6, 11.36, 39.79], [3.84, 9.8, 38.48], [6.55, 0.57, 38.48], [9.25, 9.82, 38.47], [1.14, 0.55, 38.46], [10.6, 8.27, 37.14], [7.88, 11.17, 36.98], [2.51, 11.54, 36.98], [5.19, 8.27, 36.79], [9.24, 0.54, 35.48], [1.14, 9.83, 35.48], [3.84, 0.55, 35.47], [6.54, 9.81, 35.47], [5.19, 11.36, 34.15], [2.47, 8.09, 33.98], [7.92, 8.45, 33.98], [10.6, 11.36, 33.8], [3.84, 9.8, 32.49], [6.55, 0.57, 32.49], [9.25, 9.82, 32.48], [1.14, 0.55, 32.48], [10.57, 8.2, 31.11], [7.74, 11.06, 31.08], [2.52, 11.63, 30.89], [5.13, 8.28, 30.89], [9.22, 0.46, 29.76], [0.92, 9.98, 29.56], [3.9, 0.64, 29.31], [6.47, 9.72, 29.5], [5.12, 11.19, 28.09], [2.31, 8.17, 27.98], [8.2, 8.94, 27.69], [9.82, 10.82, 27.98], [9.01, 6.52, 26.69], [1.7, 6.32, 26.44], [3.89, 3.72, 49.35], [8.16, 2.89, 50.62], [9.97, 2.78, 49.05], [8.25, 4.6, 48.84], [2.33, 5.67, 49.13], [5.55, 1.86, 48.82], [9.33, 6.86, 47.5], [1.29, 3.82, 47.48], [3.87, 6.65, 47.53], [6.58, 3.58, 47.35], [5.21, 5.17, 46.1], [2.5, 1.9, 46.02], [7.91, 2.24, 45.87], [10.6, 5.2, 45.81], [3.84, 3.63, 44.46], [6.55, 6.74, 44.47], [9.25, 3.64, 44.45], [1.14, 6.72, 44.45], [10.6, 2.1, 43.13], [7.88, 5.0, 42.97], [2.51, 5.37, 42.97], [5.19, 2.1, 42.78], [9.24, 6.71, 41.47], [1.14, 3.65, 41.47], [3.84, 6.73, 41.46], [6.54, 3.64, 41.46], [5.19, 5.18, 40.14], [2.47, 1.91, 39.97], [7.92, 2.28, 39.97], [10.6, 5.18, 39.79], [3.84, 3.63, 38.48], [6.55, 6.74, 38.48], [9.25, 3.64, 38.47], [1.14, 6.72, 38.46], [10.6, 2.1, 37.14], [7.88, 5.0, 36.98], [2.51, 5.37, 36.98], [5.19, 2.1, 36.79], [9.24, 6.71, 35.48], [1.14, 3.65, 35.48], [3.84, 6.73, 35.47], [6.54, 3.64, 35.47], [5.19, 5.18, 34.15], [2.47, 1.91, 33.98], [7.92, 2.28, 33.98], [10.6, 5.18, 33.8], [3.84, 3.63, 32.49], [6.55, 6.74, 32.49], [9.25, 3.64, 32.48], [1.14, 6.72, 32.48], [10.67, 2.12, 31.15], [7.95, 5.04, 31.01], [2.52, 5.39, 30.97], [5.19, 2.11, 30.79], [9.93, 6.04, 29.52], [1.31, 3.61, 29.44], [3.75, 6.87, 29.47], [6.63, 3.62, 29.52], [5.78, 5.8, 28.59], [2.59, 2.08, 27.69], [8.32, 2.62, 28.19], [10.82, 4.64, 27.27], [7.21, 0.32, 27.63], [0.41, 0.38, 27.15]], "largest_force_eV_per_A": 0.046}, "notes_on_the_results": {"warnings": ["SrTa₄O₁₁'s bare levels, and so the dipole, are those of its partly filled plane, and may be far from a real surface's. So may the line-up, where the crystals hardly bond.", "CdGeAs₂'s bare levels, and so the dipole, are those of its partly filled plane, and may be far from a real surface's. So may the line-up, where the crystals hardly bond.", "The joined cell has rearranged, moving an atom of Cd in CdGeAs₂ by 2.5 Å, and another search could end elsewhere.", "Alone, the slab of SrTa₄O₁₁ has rearranged, moving an atom of O by 2.9 Å. Its bare levels are that slab's, and the work is measured against it.", "Alone, the slab of CdGeAs₂ has rearranged, moving an atom of Ge by 1.5 Å. Its bare levels are that slab's, and the work is measured against it.", "The method joins the film to the table's slab again only where under 0.5 J/m² of work is left, so this joined cell is the search's own, and may not be the lowest. A lower one would have a higher work, and could have another line-up and dipole.", "The comparison with measurements had each search's own bare slabs and joined cell, so it doesn't test a work that is found this way.", "The comparison with measurements had no search of the whole zone, and took every spin–orbit shift from r²SCAN, so it doesn't test how the edges of CdGeAs₂ are found here."], "why_null": "Values of other_endings that aren't known to be sound are left out."}, "run_times": ["structure search with the learned potential PET-MAD and D3 (320 atoms): 2,835 s on 16 vCPUs (AMD EPYC).", "r²SCAN+rVV10 potentials and edges of a bulk crystal in our DFT code, 2 runs (8 to 32 atoms): 8 to 9 s each on 16 vCPUs (AMD EPYC).", "HSE06 band edges of a bulk crystal in our DFT code (32 atoms): 24 s on 60 vCPUs (AMD EPYC).", "HSE06 band edges of a bulk crystal in our DFT code (8 atoms): 21 s on 16 vCPUs (AMD EPYC).", "r²SCAN+rVV10 relaxation of a slab in our DFT code, 11 runs (128 to 320 atoms): 351 to 4,575 s each on 16 vCPUs (AMD EPYC, Intel Xeon).", "r²SCAN+rVV10 single point of a slab in our DFT code, 8 runs (128 to 320 atoms): 131 to 1,126 s each on 16 vCPUs (Intel Xeon).", "r²SCAN+rVV10 single point of the table's slab in our DFT code (192 atoms): 276 s on 16 vCPUs (Intel Xeon).", "HSE06 band edges of SrTa₄O₁₁, at listed points and over the zone, in our DFT code (32 atoms): 130 s on 16 vCPUs (Intel Xeon).", "HSE06 band edges of CdGeAs₂, at listed points and over the zone, in our DFT code (8 atoms): 14 s on 16 vCPUs (Intel Xeon).", "HSE06 band edges of CdGeAs₂ over the zone, without and with spin–orbit coupling, each started from r²SCAN, in our DFT code (8 atoms): 160 s on 16 vCPUs (Intel Xeon)."]}